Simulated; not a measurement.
{"property": "energy of a planar fault in a random alloy", "host": "Ag", "host_structure": "fcc", "alloy": "Ag(1−x)Pd(x) at x = 0.5", "fault": "midpoint of the slip by 1/6[1 1 -2] on (1 1 1)", "series": ["The midpoint of the slip by 1/6[1 1 -2] on (1 1 1) in fcc Ag(1−x)Pd(x)"], "definition": "The energy is the excess over the same cell before it slips, for each unit of area. The midpoint lies at or near the top of the slip's barrier. It's the mean over six planes, each slipped in turn, with no atoms changing places, and so with no segregation. The alloy is taken as random, in the host's structure, and needn't be stable so.", "method": "r²SCAN, with plane waves and PAW, in a leaning periodic cell of 72 atoms with no vacuum, and one fault in its 14 Å. The cell is a special quasirandom one of our own making, with as many guests in each plane, annealed so that their pairs, and the changes in those on slipping, are near a random alloy's. Its volume and atoms were relaxed. After each slip the atoms and the cell's height relaxed again, with each atomic plane's centre held sideways. The plane waves faded out smoothly about a cutoff of 420 eV, with Gaussian smearing of 0.2 eV, and energies are taken to zero width. It was relaxed on 3×3×2 k-points, and its energy is on 6×6×4. The DFT code's search for lower electronic states ran on each final structure, on the coarser mesh, and included magnetic ones. PBEsol and RPBE repeated every slip as single points on r²SCAN's structures, at 360 and 360 eV. The structures were scaled by 0.988 for PBEsol and 1.026 for RPBE, which brings the pure host to that functional's own volume. There is no spin–orbit coupling, and no vibration or temperature. r²SCAN took 3 such cells, from different seeds, and the energy is their mean. The other methods took the first alone, and add r²SCAN's change from that to the mean. The details below are the first's.", "known_errors": "The energy of slip hasn't been checked against measurements. Denser k-meshes moved three metallic alloys' energies by about 2 mJ/m² or less, which is up to a third of a small one. Six pure metals in this short cell were within 3 mJ/m² of their own records, which is 16% for Ag. Dilute cells from different seeds can be alike, and then understate the error. ", "fault_energy_mJ_per_m2": {"r2SCAN": 158, "PBEsol": 180, "RPBE": 136}, "agreement": "The methods agree on the sign. They span 44, or 28% of their mean size.", "by_cell_r2SCAN_mJ_per_m2": [158, 158, 156], "by_slip_mJ_per_m2": {"r2SCAN": [166, 154, 152, 160, 155, 162], "PBEsol": [189, 179, 176, 182, 177, 178], "RPBE": [144, 134, 132, 138, 134, 138]}, "standard_deviation_of_single_slips_r2SCAN_mJ_per_m2": 5.4, "at_the_fault_r2SCAN": {"on_the_coarser_mesh_mJ_per_m2": 154, "expansion_along_the_normal_ang": 0.07, "bonds_across_a_plane": {"Ag–Ag": {"count": 6.5, "mean_ang": 2.824}, "Ag–Pd": {"count": 12.5, "mean_ang": 2.789}, "Pd–Pd": {"count": 6.3, "mean_ang": 2.777}}}, "before_the_slip_r2SCAN": {"a_ang": 4.001, "a_over_the_host's": 0.9748, "bonds_in_the_cell": {"Ag–Ag": {"count": 107.0, "mean_ang": 2.848}, "Ag–Pd": {"count": 218.0, "mean_ang": 2.828}, "Pd–Pd": {"count": 107.0, "mean_ang": 2.814}}, "mean_bader_charges_e": {"Ag": 0.11, "Pd": -0.11}, "cell_ang": [[8.488, -4.901, 0.0], [0.0, 9.802, 0.0], [0.0, 0.0, 13.862]], "atoms_ang": ["Ag 1.430 0.838 1.156", "Pd 2.809 3.285 1.150", "Pd 4.240 0.835 1.143", "Ag 5.637 3.256 1.149", "Pd 7.086 0.800 1.168", "Ag 0.029 8.129 1.167", "Pd 1.418 5.696 1.142", "Ag 2.840 -1.627 1.154", "Pd 4.223 5.704 1.144", "Ag 5.665 -1.594 1.164", "Ag 7.083 -4.080 1.144", "Pd 0.004 3.273 1.176", "Pd 2.825 1.603 3.453", "Ag 4.216 4.084 3.466", "Ag 5.667 1.606 3.446", "Ag 7.104 4.078 3.479", "Pd -0.003 6.522 3.470", "Pd 1.430 -0.812 3.482", "Ag 2.805 6.546 3.458", "Pd 4.240 -0.791 3.470", "Ag 5.667 -3.237 3.453", "Pd 7.106 -0.815 3.466", "Pd 0.025 1.638 3.460", "Ag 1.407 4.071 3.481", "Ag 0.023 0.003 5.771", "Pd 1.439 2.470 5.774", "Pd 2.820 -0.013 5.745", "Ag 4.209 2.443 5.769", "Ag 5.675 -0.005 5.772", "Pd 7.077 2.426 5.766", "Pd 0.023 4.935 5.784", "Pd 1.395 7.339 5.749", "Pd 2.817 4.914 5.820", "Ag 4.222 -2.454 5.784", "Ag 5.653 4.900 5.803", "Ag 7.132 -2.429 5.774", "Ag 1.409 0.864 8.072", "Pd 2.828 3.284 8.097", "Ag 4.228 0.800 8.092", "Ag 5.652 3.258 8.089", "Pd 7.097 0.797 8.074", "Ag -0.011 8.157 8.058", "Pd 1.431 5.711 8.059", "Ag 2.818 -1.661 8.089", "Pd 4.235 5.693 8.112", "Ag 5.676 -1.647 8.119", "Pd 7.065 -4.061 8.088", "Pd 0.012 3.311 8.071", "Pd 2.829 1.634 10.398", "Pd 4.219 4.089 10.395", "Ag 5.651 1.612 10.397", "Ag 7.061 4.112 10.397", "Ag 0.026 6.513 10.370", "Ag 1.446 -0.820 10.423", "Pd 2.845 6.505 10.394", "Pd 4.241 -0.819 10.426", "Pd 5.620 -3.269 10.370", "Pd 7.042 -0.812 10.399", "Ag -0.018 1.657 10.390", "Ag 1.423 4.071 10.396", "Pd 0.032 -0.016 12.715", "Pd 1.411 2.437 12.720", "Pd 2.830 0.014 12.702", "Ag 4.198 2.454 12.697", "Pd 5.637 0.020 12.726", "Ag 7.095 2.441 12.715", "Ag -0.003 4.887 12.725", "Pd 1.434 7.336 12.699", "Pd 2.811 4.906 12.725", "Ag 4.226 -2.439 12.688", "Ag 5.639 4.913 12.687", "Ag 7.080 -2.442 12.693"]}, "run_times": ["r²SCAN relaxation of the perfect crystal, in the DFT code (1 atoms): 11 s on 8 vCPUs (AMD EPYC).", "r²SCAN relaxation and single point of the perfect alloy, in the DFT code, 3 runs (72 atoms): 766 to 811 s each on 16 vCPUs (AMD EPYC).", "r²SCAN relaxation and single point of the alloy, slipped on one plane, in the DFT code, 18 runs (72 atoms): 587 to 2,238 s each on 16 vCPUs (AMD EPYC, Intel Xeon).", "PBEsol search for the perfect crystal's volume, in the DFT code (1 atoms): 5 s on 8 vCPUs (AMD EPYC).", "PBEsol single points on r²SCAN's structures, in the DFT code, 7 runs (72 atoms): 250 to 590 s each on 16 vCPUs (AMD EPYC 9755, Intel Xeon).", "RPBE search for the perfect crystal's volume, in the DFT code (1 atoms): 6 s on 8 vCPUs (AMD EPYC).", "RPBE single points on r²SCAN's structures, in the DFT code, 7 runs (72 atoms): 226 to 999 s each on 16 vCPUs (AMD EPYC, AMD EPYC 9755, Intel Xeon)."]}